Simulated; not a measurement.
{"material": "Cmce CoGe₂(201) on R3m MoS₂(0001)", "family": "metals on semiconductors and insulators", "design": {"substrate": "MoS2 R3m", "film": "CoGe2", "fit": 1}, "method": "One abrupt interface between two stoichiometric slabs in vacuum, at 0 K, with the film strained to the substrate. Indices are on the axes of each space group's standard setting. Each crystal was relaxed beforehand in r²SCAN+rVV10 in VASP. The learned potential PET-MAD ranked its faces and endings, and with D3 chose the arrangement, and but for magnetic metals and some other magnets set the film's thinning and inner displacements and each slab's far face, which DFT holds as they are. r²SCAN+rVV10 in our DFT code (PAW, 480 eV, dipole correction) relaxed up to 6 Å on each side of the interface, and the same atoms of each slab alone, for up to three pairs of endings. The values are those of the pair with the highest work of separation less the cost of its two cuts, which is the potential's less what the bare slabs gain in DFT. Band edges are those of the unstrained bulk crystals in HSE06, plus any spin–orbit shift from r²SCAN in VASP, lined up by the atoms' potentials in each slab's middle, and followed to the interface along any field there.", "check_against_measurements": {"summary": "The barriers were compared with published measurements on 249 pairs, whatever face was measured and with a pair's two barriers related by its measured gap, and were 0.45 eV off for electrons and 0.53 for holes (root mean square), with the largest misses on wide gaps. Their differences between two substrates under one metal beat predicting none, though for electrons only narrowly without the gaps of over 5 eV, but those between two metals on one substrate didn't: they were 0.44 eV off against 0.38, though 70% of those measured at 0.2 eV or more had the right sign. The works were compared with those of 62 pairs, mostly from liquid drops on ceramics or glass and then raised by 28% (the median by which the solid metals' calculated surface energies exceed their liquids' measured surface tensions), and were 0.76 J/m² too high on average, most of all on nitrides, SiC and diamond, and their differences were worse than predicting none (1.04 against 0.54 J/m²). The dipole is unchecked. Where two metals' barriers were calculated to differ by 0.65 eV or more, the measured difference was typically a third of that, so a ranking of metals is the calculation's, and may not hold in real contacts. The 25 electron barriers that were calculated at 0.6 eV or less, with 1.5 eV or more for holes, were 0.5 eV too low on average. About a fifth of the library was added after this comparison: most of its magnets, ordered alloys and semimetals, every crystal of over 24 atoms, and those with Pr, Nd or a noble gas. Eleven electron barriers with those metals, seven of them Cr's, were then 0.77 eV off, or 0.43 without Cr on BN, which was 2.2 eV too low. Three more were stopped unfinished.", "properties": {"electron barrier": {"bar": "missed, with an error in a change of substrate of 0.63 eV, against a bar of 0.40 and 1.31 for predicting no change", "least_change_taken_as_resolved": "0.65 eV"}, "hole barrier": {"bar": "missed, with an error in a change of substrate of 0.80 eV, against a bar of 0.40 and 1.71 for predicting no change", "least_change_taken_as_resolved": "0.8 eV"}}, "failed": {"a barrier's change between two metals on one substrate": "an error of 0.44 eV, against a bar of 0.40 and 0.38 for predicting no change", "work of separation": "an error in a change of 1.04 J/m², against a bar of 0.45 and 0.54 for predicting no change"}}, "known_limit": "Against measurements of liquid metals on crystals with a gap, this method's works of separation did worse than predicting no change. They are those of ideal, clean faces, and can be many times the measured ones, above all on diamond, SiC and nitrides. Our DFT code often warns that a k-mesh, which is shifted off Γ, lacks the crystal's symmetry. For 107 bulk crystals with that warning, the HSE06 gaps were within 0.1 eV of VASP's. Its effect on the slabs is untested.", "warnings": ["Nothing tests how far the two crystals would react in time, or whether this interface could be grown. Other faces, endings or oxygen contents can give very different values."], "substrate": {"formula": "MoS2", "space_group": "R3m", "lattice_lengths_A": [3.178, 3.178, 18.608], "face": "(0001)", "cells_in_the_ending": 1, "outer_planes_before_relaxing": "S, Mo at 1.6 Å", "on_the_relaxed_bare_face": "each element's outermost atom lies at a depth of 0.0 Å for S and 1.6 Å for Mo", "hse06_gap_eV": 1.41, "r2scan_rvv10_gap_without_spin_orbit_coupling_eV": 1.02, "spin_orbit_coupling_included": true, "bare_ionisation_energy_eV": 5.74, "bare_electron_affinity_eV": 4.33}, "film": {"formula": "CoGe2", "space_group": "Cmce", "lattice_lengths_A": [10.748, 5.582, 5.584], "face": "(201)", "cells_in_the_ending": 1, "outer_planes_before_relaxing": "CoGe, CoGe₂ at 0.4 Å, Ge at 0.7 Å, CoGe at 2.1 Å", "on_the_relaxed_bare_face": "each element's outermost atom lies at a depth of 0.0 Å for Ge and 0.3 Å for Co", "note": "The lattice lengths are the unstrained crystal's, and the bare levels the strained film's.", "bare_work_function_eV": 4.84}, "fit": "1 cell of CoGe₂(201) on 5 of MoS₂(0001), with [010] along [10-10], in 43.7 Å² and 96 atoms; the film is strained by +2.5% and −1.4% in the plane and −0.2% along its normal", "values": {"electron_barrier_eV": 0.51, "hole_barrier_eV": 0.9, "work_of_separation_J_per_m2": 0.74, "shortest_distance_across_A": 2.2, "interface_dipole_eV": 0.0}, "standard_errors": {}, "definitions": {"electron_barrier_eV": "The substrate's conduction edge less the Fermi level.", "hole_barrier_eV": "The Fermi level less the substrate's valence edge.", "work_of_separation_J_per_m2": "The energy to part the interface into two relaxed slabs, with the film still strained.", "shortest_distance_across_A": "The shortest distance between an atom of the substrate and one of the film.", "interface_dipole_eV": "How far joining raises the film's levels against the substrate's, from where a common vacuum level puts them."}, "search": ["the learned potential PET-MAD, with D3's dispersion, relaxed 32 placings, and has a work of separation of 0.85 J/m² for this one", "MoS₂ ends, before relaxing and in one cell of its face, in S, Mo at 1.6 Å", "CoGe₂ ends, before relaxing and in one cell of its face, in CoGe, CoGe₂ at 0.4 Å, Ge at 0.7 Å, CoGe at 2.1 Å"], "other_endings": [], "bonding": "shortest distance across 2.20 Å (Co–S, the film's atom first); contacts within 1.17 times their covalent radii and 0.7 Å of both atoms' shortest: Co–S 4.6 per nm² at 2.20–2.22 Å", "structure": {"cell_A": [[0.0, 5.504, 0.0], [-7.944, -2.752, 0.0], [0.0, 0.0, 48.0]], "symbols": "S Mo S S Mo S S Mo S S Mo S S Mo S S Mo S S Mo S S Mo S S Mo S S Mo S S Mo S S Mo S S Mo S S Mo S S Mo S S Mo S S Mo S S Mo S S Mo S S Mo S Ge Co Ge Ge Co Ge Ge Co Ge Ge Co Ge Ge Co Ge Ge Co Ge Ge Co Ge Ge Co Ge Ge Co Ge Ge Co Ge Ge Co Ge Ge Co Ge", "substrate_atoms": 60, "positions_from_the_learned_potential_A": [[-4.77, 0.93, 7.07], [-4.77, 2.76, 8.62], [-4.77, 0.93, 10.18], [-6.36, 0.0, 13.21], [-6.36, 1.83, 14.76], [-6.36, 0.0, 16.32], [-6.36, 1.83, 19.41], [-4.77, 0.92, 20.97], [-6.36, 1.83, 22.52], [-4.76, 0.93, 25.54], [-4.76, 2.76, 27.14], [-4.77, 0.89, 28.66], [-1.59, 0.93, 7.07], [-1.59, 2.76, 8.62], [-1.59, 0.93, 10.18], [-3.18, 0.0, 13.21], [-3.18, 1.83, 14.76], [-3.18, 0.0, 16.32], [-3.18, 1.83, 19.41], [-1.59, 0.92, 20.97], [-3.18, 1.83, 22.52], [-1.61, 0.9, 25.49], [-1.59, 2.74, 27.05], [-1.59, 0.91, 28.56], [-3.18, 3.68, 7.07], [-3.18, 0.01, 8.62], [-3.18, 3.68, 10.18], [-4.77, 2.75, 13.21], [-4.77, -0.92, 14.76], [-4.77, 2.75, 16.32], [-4.77, -0.92, 19.41], [-3.18, 3.67, 20.97], [-4.77, -0.92, 22.52], [-3.2, 3.66, 25.54], [-3.19, -0.02, 27.09], [-3.1, 3.66, 28.73], [-6.36, -1.83, 7.07], [-6.36, 0.01, 8.62], [-6.36, -1.82, 10.18], [-0.0, 0.0, 13.21], [-0.0, 1.83, 14.76], [-7.94, -2.75, 16.32], [-0.0, 1.83, 19.41], [-6.36, -1.83, 20.97], [-7.94, -0.92, 22.52], [-6.33, -1.84, 25.54], [-6.34, -0.02, 27.08], [-6.44, -1.84, 28.7], [-0.0, 3.68, 7.07], [-0.0, 0.01, 8.62], [-0.0, 3.68, 10.18], [-1.59, 2.75, 13.21], [-1.59, 4.59, 14.76], [-1.59, 2.75, 16.32], [-1.59, 4.59, 19.41], [-0.0, 3.67, 20.97], [-1.59, 4.59, 22.52], [-7.93, 0.89, 25.48], [-0.01, 5.49, 27.04], [-7.94, 0.9, 28.57], [-3.38, -0.33, 40.93], [-5.23, -1.76, 40.6], [-7.23, 2.33, 40.7], [-7.27, -0.46, 40.67], [-1.34, 0.91, 40.51], [-3.05, 2.59, 40.44], [-1.56, 4.49, 39.15], [-3.18, 0.91, 38.72], [-5.22, 2.3, 38.75], [-5.21, -0.39, 38.72], [-7.25, 0.94, 38.61], [-0.85, 1.78, 38.4], [-7.49, 2.82, 37.13], [-1.12, 3.67, 36.86], [-3.15, 2.3, 36.8], [-3.14, -0.49, 36.79], [-5.18, 3.66, 36.75], [-6.73, 0.07, 36.44], [-5.4, 1.79, 35.24], [-6.96, -1.81, 34.92], [-1.06, 2.31, 34.89], [-1.08, 5.1, 34.9], [-3.1, 0.94, 34.81], [-4.66, -0.95, 34.54], [-3.3, 2.87, 33.3], [-4.87, 0.92, 33.02], [-6.95, -0.47, 32.92], [-6.92, 2.28, 32.98], [-1.07, 3.71, 32.93], [-2.54, 0.16, 32.55], [-1.14, 1.96, 31.27], [-2.78, 3.69, 30.93], [-4.83, -0.5, 31.14], [-4.82, 2.35, 31.18], [-6.79, -1.86, 30.89], [-0.65, 4.85, 30.85]], "relaxed_positions_A": [[-4.77, 0.93, 7.07], [-4.77, 2.76, 8.62], [-4.77, 0.93, 10.18], [-6.36, 0.0, 13.21], [-6.36, 1.83, 14.76], [-6.36, 0.0, 16.32], [-6.36, 1.83, 19.41], [-4.77, 0.92, 20.97], [-6.36, 1.83, 22.52], [-4.79, 0.95, 25.58], [-4.79, 2.77, 27.16], [-4.79, 0.89, 28.71], [-1.59, 0.93, 7.07], [-1.59, 2.76, 8.62], [-1.59, 0.93, 10.18], [-3.18, 0.0, 13.21], [-3.18, 1.83, 14.76], [-3.18, 0.0, 16.32], [-3.18, 1.83, 19.41], [-1.59, 0.92, 20.97], [-3.18, 1.83, 22.52], [-1.63, 0.9, 25.51], [-1.62, 2.75, 27.06], [-1.62, 0.91, 28.59], [-3.18, 3.68, 7.07], [-3.18, 0.01, 8.62], [-3.18, 3.68, 10.18], [-4.77, 2.75, 13.21], [-4.77, -0.92, 14.76], [-4.77, 2.75, 16.32], [-4.77, -0.92, 19.41], [-3.18, 3.67, 20.97], [-4.77, -0.92, 22.52], [-3.23, 3.67, 25.56], [-3.21, -0.01, 27.11], [-3.12, 3.67, 28.74], [-6.36, -1.83, 7.07], [-6.36, 0.01, 8.62], [-6.36, -1.82, 10.18], [0.0, 0.0, 13.21], [0.0, 1.83, 14.76], [-7.94, -2.75, 16.32], [0.0, 1.83, 19.41], [-6.36, -1.83, 20.97], [-7.94, -0.92, 22.52], [-6.35, -1.84, 25.56], [-6.37, -0.01, 27.1], [-6.46, -1.83, 28.71], [-0.0, 3.68, 7.07], [-0.0, 0.01, 8.62], [-0.0, 3.68, 10.18], [-1.59, 2.75, 13.21], [-1.59, 4.59, 14.76], [-1.59, 2.75, 16.32], [-1.59, 4.59, 19.41], [0.0, 3.67, 20.97], [-1.59, 4.59, 22.52], [-7.95, 0.9, 25.51], [-0.03, 5.5, 27.06], [-7.97, 0.91, 28.59], [-3.3, -0.34, 41.0], [-5.15, -1.78, 40.67], [-7.15, 2.31, 40.77], [-7.19, -0.48, 40.74], [-1.27, 0.89, 40.58], [-2.98, 2.57, 40.51], [-1.48, 4.47, 39.22], [-3.1, 0.9, 38.79], [-5.14, 2.28, 38.82], [-5.14, -0.41, 38.79], [-7.17, 0.92, 38.68], [-0.78, 1.77, 38.47], [-7.42, 2.8, 37.2], [-1.04, 3.65, 36.93], [-3.07, 2.28, 36.87], [-3.06, -0.51, 36.86], [-5.11, 3.65, 36.82], [-6.65, 0.05, 36.51], [-5.35, 1.78, 35.3], [-6.89, -1.82, 34.99], [-1.02, 2.29, 34.95], [-1.04, 5.08, 34.96], [-3.08, 0.93, 34.84], [-4.61, -0.97, 34.59], [-3.26, 2.85, 33.35], [-4.82, 0.92, 33.02], [-6.93, -0.46, 32.98], [-6.89, 2.27, 33.03], [-1.07, 3.71, 32.95], [-2.54, 0.13, 32.56], [-1.1, 1.97, 31.31], [-2.82, 3.7, 30.94], [-4.86, -0.49, 31.16], [-4.82, 2.37, 31.22], [-6.79, -1.86, 30.89], [-0.63, 4.85, 30.91]], "largest_force_eV_per_A": 0.045}, "run_times": ["structure search with the learned potential PET-MAD and D3 (96 atoms): 178 s on 16 vCPUs (AMD EPYC).", "r²SCAN+rVV10 potentials and edges of a bulk crystal in our DFT code (3 atoms): 9 s on 16 vCPUs (AMD EPYC).", "HSE06 band edges of a bulk crystal in our DFT code (3 atoms): 17 s on 16 vCPUs (AMD EPYC).", "r²SCAN+rVV10 relaxation of a slab in our DFT code, 3 runs (36 to 96 atoms): 26 to 175 s each on 16 vCPUs (AMD EPYC, Intel Xeon).", "r²SCAN+rVV10 single point of a slab in our DFT code, 3 runs (36 to 96 atoms): 32 to 377 s each on 16 vCPUs (AMD EPYC, Intel Xeon)."]}